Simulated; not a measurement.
{"material": "Cmcm CrB(021) on Pbcn CaNb₂O₆(110)", "family": "metals on semiconductors and insulators", "design": {"substrate": "CaNb2O6", "film": "CrB", "fit": 1}, "method": "One abrupt interface between two stoichiometric slabs in vacuum, at 0 K, with the film strained to the substrate. Indices are on the axes of each space group's standard setting. Each crystal was relaxed beforehand in r²SCAN+rVV10 in VASP. The learned potential PET-MAD ranked its faces and endings, and with D3 chose the arrangement, and but for magnetic metals and some other magnets set the film's thinning and inner displacements and each slab's far face, which DFT holds as they are. r²SCAN+rVV10 in our DFT code (PAW, 480 eV, dipole correction) relaxed up to 6 Å on each side of the interface, and the same atoms of each slab alone, for up to three pairs of endings. The values are those of the pair with the highest work of separation less the cost of its two cuts, which is the potential's less what the bare slabs gain in DFT. Band edges are those of the unstrained bulk crystals in HSE06, plus any spin–orbit shift from r²SCAN in VASP, lined up by the atoms' potentials in each slab's middle, and followed to the interface along any field there.", "check_against_measurements": {"summary": "The barriers were compared with published measurements on 249 pairs, whatever face was measured and with a pair's two barriers related by its measured gap, and were 0.45 eV off for electrons and 0.53 for holes (root mean square), with the largest misses on wide gaps. Their differences between two substrates under one metal beat predicting none, though for electrons only narrowly without the gaps of over 5 eV, but those between two metals on one substrate didn't: they were 0.44 eV off against 0.38, though 70% of those measured at 0.2 eV or more had the right sign. The works were compared with those of 62 pairs, mostly from liquid drops on ceramics or glass and then raised by 28% (the median by which the solid metals' calculated surface energies exceed their liquids' measured surface tensions), and were 0.76 J/m² too high on average, most of all on nitrides, SiC and diamond, and their differences were worse than predicting none (1.04 against 0.54 J/m²). The dipole is unchecked. Where two metals' barriers were calculated to differ by 0.65 eV or more, the measured difference was typically a third of that, so a ranking of metals is the calculation's, and may not hold in real contacts. The 25 electron barriers that were calculated at 0.6 eV or less, with 1.5 eV or more for holes, were 0.5 eV too low on average. About a fifth of the library was added after this comparison: most of its magnets, ordered alloys and semimetals, every crystal of over 24 atoms, and those with Pr, Nd or a noble gas. Eleven electron barriers with those metals, seven of them Cr's, were then 0.77 eV off, or 0.43 without Cr on BN, which was 2.2 eV too low. Three more were stopped unfinished.", "properties": {"electron barrier": {"bar": "missed, with an error in a change of substrate of 0.63 eV, against a bar of 0.40 and 1.31 for predicting no change", "least_change_taken_as_resolved": "0.65 eV"}, "hole barrier": {"bar": "missed, with an error in a change of substrate of 0.80 eV, against a bar of 0.40 and 1.71 for predicting no change", "least_change_taken_as_resolved": "0.8 eV"}}, "failed": {"a barrier's change between two metals on one substrate": "an error of 0.44 eV, against a bar of 0.40 and 0.38 for predicting no change", "work of separation": "an error in a change of 1.04 J/m², against a bar of 0.45 and 0.54 for predicting no change"}}, "known_limit": "Against measurements of liquid metals on crystals with a gap, this method's works of separation did worse than predicting no change. They are those of ideal, clean faces, and can be many times the measured ones, above all on diamond, SiC and nitrides.", "warnings": ["Only those faces of CaNb₂O₆ that have small cells were tried, so it may have one of lower energy.", "Nothing tests how far the two crystals would react in time, or whether this interface could be grown. Other faces, endings or oxygen contents can give very different values."], "caution": "Some of these results are doubtful; see the notes after them.", "substrate": {"formula": "CaNb2O6", "space_group": "Pbcn", "lattice_lengths_A": [14.981, 5.737, 5.206], "face": "(110)", "cells_in_the_ending": 1, "outer_planes_before_relaxing": "O₂, Nb₂O₂ at 0.7 Å, Ca₂O₂ at 1.1 Å, O₂ at 1.8 Å (the cut goes through a plane of O₄, and leaves it partly filled, with O₂)", "on_the_relaxed_bare_face": "each element's outermost atom lies at a depth of 0.0 Å for O, 1.1 Å for Nb and 1.3 Å for Ca", "hse06_gap_eV": 5.28, "r2scan_rvv10_gap_without_spin_orbit_coupling_eV": 4.18, "spin_orbit_coupling_included": true, "bare_ionisation_energy_eV": 8.48, "bare_electron_affinity_eV": 3.19}, "film": {"formula": "CrB", "space_group": "Cmcm", "lattice_lengths_A": [2.905, 7.79, 2.899], "face": "(021)", "cells_in_the_ending": 1, "outer_planes_before_relaxing": "B, B at 0.6 Å, Cr₂ at 1.4 Å, B at 2.3 Å", "on_the_relaxed_bare_face": "each element's outermost atom lies at a depth of 0.0 Å for B and 1.2 Å for Cr", "note": "The lattice lengths are the unstrained crystal's, and the bare levels the strained film's.", "bare_work_function_eV": 5.46}, "fit": "6 cells of CrB(021) on 1 of CaNb₂O₆(110), with [1-12] along [001], in 83.5 Å² and 264 atoms; the film is strained by +2.7% and −3.9% in the plane and +0.5% along its normal", "values": {"electron_barrier_eV": 0.74, "hole_barrier_eV": 4.54, "work_of_separation_J_per_m2": 2.8, "shortest_distance_across_A": 1.37, "interface_dipole_eV": 1.52}, "standard_errors": {}, "definitions": {"electron_barrier_eV": "The substrate's conduction edge less the Fermi level.", "hole_barrier_eV": "The Fermi level less the substrate's valence edge.", "work_of_separation_J_per_m2": "The energy to part the interface into two relaxed slabs, with the film still strained.", "shortest_distance_across_A": "The shortest distance between an atom of the substrate and one of the film.", "interface_dipole_eV": "How far joining raises the film's levels against the substrate's, from where a common vacuum level puts them."}, "search": ["the learned potential PET-MAD, with D3's dispersion, relaxed 48 placings of 3 pairs of endings, and has a work of separation of 2.93 J/m² for this one", "CaNb₂O₆ ends, before relaxing and in one cell of its face, in O₂, Nb₂O₂ at 0.7 Å, Ca₂O₂ at 1.1 Å, O₂ at 1.8 Å (the cut goes through a plane of O₄, and leaves it partly filled, with O₂)", "CrB ends, before relaxing and in one cell of its face, in B, B at 0.6 Å, Cr₂ at 1.4 Å, B at 2.3 Å"], "other_endings": ["in the same DFT with CrB ending in Cr₂, B at 1.0 Å, B at 1.5 Å, Cr₂ at 2.4 Å, which ranks 0.38 J/m² behind: electron barrier 0.80 eV, hole barrier 4.48 eV, dipole +0.75 eV and work of separation 2.47 J/m², with a bare work function of 4.75 eV for CrB and Cr–O nearest across (its joined cell's furthest atom, of O, moved 0.55 Å; less sure, for the start of a reaction or of mixing)", "in the same DFT with CrB ending in B, Cr₂ at 0.9 Å, B at 1.8 Å, B at 2.3 Å, which ranks 0.59 J/m² behind: electron barrier 0.95 eV, hole barrier 4.33 eV, dipole +1.29 eV and work of separation 1.69 J/m², with a bare work function of 5.43 eV for CrB and B–O nearest across (its joined cell's furthest atom, of O, moved 0.53 Å)"], "bonding": "shortest distance across 1.37 Å (B–O, the film's atom first); contacts within 1.17 times their covalent radii and 0.7 Å of both atoms' shortest: B–O 7.2 per nm² at 1.37–1.44 Å, B–Nb 3.6 per nm² at 2.36–2.51 Å, B–Ca 1.2 per nm² at 2.65 Å, Cr–Nb 2.4 per nm² at 2.71–2.97 Å", "structure": {"cell_A": [[5.206, 0.0, 0.0], [0.0, 16.042, 0.0], [0.0, 0.0, 46.08]], "symbols": "O O O O Nb Nb O O Ca Ca O O O O O O Nb Nb Nb Nb O O O O O O Ca Ca O O Nb Nb O O O O O O O O Nb Nb O O Ca Ca O O O O O O Nb Nb Nb Nb O O O O O O Ca Ca O O Nb Nb O O O O O O O O Nb Nb O O Ca Ca O O O O O O Nb Nb Nb Nb O O O O O O Ca Ca O O Nb Nb O O O O O O O O Nb Nb O O Ca Ca O O O O O O Nb Nb Nb Nb O O O O O O Ca Ca O O Nb Nb O O O O Cr Cr B B Cr Cr B B Cr Cr B B Cr Cr B B Cr Cr B B Cr Cr B B Cr Cr B B Cr Cr B B Cr Cr B B Cr Cr B B Cr Cr B B Cr Cr B B Cr Cr B B Cr Cr B B Cr Cr B B Cr Cr B B Cr Cr B B Cr Cr B B Cr Cr B B Cr Cr B B Cr Cr B B Cr Cr B B Cr Cr B B Cr Cr B B Cr Cr B B Cr Cr B B Cr Cr B B Cr Cr B B Cr Cr B B Cr Cr B B", "substrate_atoms": 144, "positions_from_the_learned_potential_A": [[2.84, 6.63, 6.65], [4.97, 14.65, 6.65], [2.11, 3.98, 7.61], [0.49, 12.01, 7.61], [3.41, 5.32, 7.71], [4.4, 13.34, 7.72], [2.98, 1.2, 7.65], [4.83, 9.22, 7.65], [1.3, 15.75, 7.98], [1.3, 7.73, 7.97], [0.02, 5.85, 8.22], [2.58, 13.88, 8.22], [3.27, 11.51, 8.76], [4.55, 3.49, 8.76], [0.09, 13.9, 9.29], [2.51, 5.89, 9.29], [3.54, 1.84, 9.19], [4.27, 9.86, 9.19], [1.62, 12.43, 9.35], [0.98, 4.41, 9.35], [5.12, 0.77, 9.47], [2.69, 8.79, 9.47], [1.93, 2.83, 10.02], [0.68, 10.85, 10.01], [0.11, 8.4, 10.21], [2.49, 0.37, 10.2], [3.86, 14.66, 10.93], [3.95, 6.64, 10.93], [2.1, 13.15, 10.94], [0.51, 5.13, 10.94], [1.59, 9.14, 11.24], [1.02, 1.12, 11.24], [3.27, 10.29, 11.41], [4.53, 2.26, 11.41], [2.12, 7.61, 12.0], [0.49, 15.63, 12.0], [3.11, 4.74, 12.1], [4.7, 12.76, 12.1], [1.96, 2.02, 12.68], [0.65, 10.04, 12.68], [3.64, 3.2, 12.83], [4.16, 11.22, 12.83], [3.09, 15.22, 13.02], [4.72, 7.2, 13.02], [1.3, 13.71, 13.25], [1.3, 5.69, 13.25], [5.15, 3.88, 13.83], [2.66, 11.91, 13.83], [3.25, 9.47, 14.16], [4.56, 1.45, 14.16], [0.06, 11.63, 14.56], [2.54, 3.61, 14.56], [3.64, 15.84, 14.6], [4.16, 7.82, 14.6], [1.56, 10.46, 14.84], [1.04, 2.44, 14.84], [5.15, 14.67, 14.89], [2.66, 6.65, 14.89], [1.96, 0.79, 15.28], [0.65, 8.81, 15.28], [0.06, 6.37, 15.62], [2.54, 14.39, 15.62], [3.9, 12.58, 16.2], [3.9, 4.56, 16.2], [2.11, 11.08, 16.42], [0.49, 3.06, 16.42], [1.56, 7.05, 16.61], [1.04, 15.07, 16.61], [3.25, 8.24, 16.76], [4.56, 0.22, 16.76], [2.11, 5.54, 17.37], [0.49, 13.56, 17.37], [3.09, 2.67, 17.43], [4.72, 10.69, 17.43], [1.96, 16.01, 18.04], [0.65, 7.98, 18.04], [3.64, 1.15, 18.19], [4.16, 9.17, 18.19], [3.09, 13.17, 18.38], [4.72, 5.15, 18.38], [1.3, 11.66, 18.6], [1.3, 3.64, 18.6], [5.15, 1.83, 19.19], [2.66, 9.85, 19.19], [3.25, 7.42, 19.52], [4.56, 15.44, 19.52], [0.06, 9.58, 19.91], [2.54, 1.55, 19.91], [3.64, 13.79, 19.96], [4.16, 5.77, 19.96], [1.56, 8.4, 20.2], [1.04, 0.38, 20.2], [5.15, 12.62, 20.24], [2.66, 4.6, 20.24], [1.96, 14.78, 20.64], [0.65, 6.76, 20.64], [0.06, 4.32, 20.97], [2.54, 12.34, 20.97], [3.9, 10.53, 21.56], [3.9, 2.51, 21.56], [2.11, 9.03, 21.78], [0.49, 1.0, 21.78], [1.56, 5.0, 21.97], [1.04, 13.02, 21.97], [3.25, 6.19, 22.12], [4.56, 14.21, 22.12], [2.11, 3.5, 22.74], [0.53, 11.49, 22.69], [3.07, 0.6, 22.81], [4.71, 8.61, 22.88], [1.91, 13.94, 23.5], [0.67, 5.93, 23.5], [3.62, 15.11, 23.52], [4.14, 7.09, 23.57], [3.23, 11.09, 23.73], [4.68, 3.13, 23.71], [1.42, 9.61, 23.88], [1.24, 1.58, 23.92], [5.06, 15.85, 24.6], [2.67, 7.79, 24.69], [3.19, 5.37, 24.84], [4.61, 13.45, 24.77], [0.02, 7.44, 25.35], [2.39, 15.56, 25.28], [3.95, 11.66, 25.27], [4.04, 3.66, 25.29], [1.5, 6.28, 25.53], [1.03, 14.29, 25.53], [0.38, 10.85, 25.44], [2.58, 2.52, 25.55], [2.17, 12.85, 26.1], [0.56, 4.69, 26.14], [5.2, 2.27, 26.25], [2.97, 10.36, 26.34], [3.87, 8.4, 26.89], [3.91, 0.48, 26.58], [1.96, 6.86, 27.29], [0.09, 14.79, 27.17], [1.34, 3.11, 27.39], [1.52, 11.25, 27.37], [3.01, 4.26, 27.32], [4.92, 12.22, 27.42], [2.58, 1.59, 27.98], [0.61, 9.44, 27.52], [5.07, 5.0, 39.43], [2.75, 5.83, 39.19], [0.87, 6.75, 38.72], [4.51, 6.3, 37.97], [3.53, 4.55, 37.23], [1.0, 5.33, 37.02], [4.43, 6.28, 36.21], [2.78, 5.8, 35.66], [0.99, 6.75, 34.89], [4.5, 4.84, 34.68], [2.71, 5.79, 33.9], [1.09, 5.31, 33.35], [4.52, 6.27, 32.59], [1.94, 7.02, 32.38], [1.05, 5.3, 31.57], [4.64, 4.85, 31.07], [2.85, 5.77, 30.29], [0.27, 6.56, 30.09], [4.52, 4.82, 29.36], [2.93, 4.43, 28.7], [4.2, 7.67, 39.43], [1.88, 8.5, 39.19], [0.0, 9.42, 38.72], [3.64, 8.97, 37.97], [2.66, 7.22, 37.23], [0.13, 8.0, 37.02], [3.56, 8.95, 36.21], [1.91, 8.48, 35.66], [0.13, 9.42, 34.89], [3.63, 7.52, 34.68], [1.85, 8.46, 33.9], [0.21, 8.0, 33.36], [3.63, 8.95, 32.57], [1.06, 9.7, 32.36], [0.15, 7.98, 31.59], [3.73, 7.49, 31.07], [1.94, 8.41, 30.31], [4.54, 9.21, 30.1], [3.65, 7.46, 29.36], [2.11, 6.96, 28.68], [3.33, 10.35, 39.43], [1.01, 11.18, 39.19], [4.34, 12.1, 38.72], [2.77, 11.65, 37.97], [1.8, 9.9, 37.23], [4.47, 10.68, 37.02], [2.7, 11.62, 36.21], [1.04, 11.15, 35.66], [4.46, 12.1, 34.89], [2.76, 10.19, 34.68], [0.98, 11.14, 33.9], [4.54, 10.67, 33.34], [2.75, 11.62, 32.55], [0.2, 12.38, 32.36], [4.45, 10.67, 31.56], [2.81, 10.19, 31.0], [1.0, 11.11, 30.26], [3.63, 11.87, 30.0], [2.67, 10.14, 29.25], [1.12, 9.46, 28.8], [2.47, 13.02, 39.43], [0.14, 13.85, 39.19], [3.47, 14.77, 38.72], [1.91, 14.32, 37.97], [0.93, 12.57, 37.23], [3.6, 13.35, 37.02], [1.83, 14.3, 36.21], [0.17, 13.82, 35.66], [3.6, 14.77, 34.89], [1.9, 12.86, 34.68], [0.11, 13.81, 33.9], [3.68, 13.34, 33.33], [1.91, 14.29, 32.55], [4.55, 15.05, 32.35], [3.62, 13.32, 31.53], [1.98, 12.85, 30.96], [0.22, 13.81, 30.28], [2.89, 14.58, 30.03], [1.83, 12.8, 29.2], [0.12, 12.54, 28.71], [1.6, 15.69, 39.43], [4.48, 0.48, 39.19], [2.6, 1.4, 38.72], [1.04, 0.95, 37.97], [0.06, 15.25, 37.23], [2.73, 16.03, 37.02], [0.96, 0.93, 36.21], [4.51, 0.46, 35.66], [2.73, 1.4, 34.89], [1.03, 15.54, 34.68], [4.45, 0.44, 33.9], [2.82, 16.01, 33.33], [1.04, 0.93, 32.56], [3.69, 1.69, 32.35], [2.79, 16.01, 31.54], [1.14, 15.54, 31.06], [4.59, 0.37, 30.14], [1.98, 1.2, 29.97], [1.12, 15.47, 29.38], [4.95, 14.83, 28.54], [0.73, 2.33, 39.43], [3.61, 3.16, 39.19], [1.74, 4.07, 38.72], [0.17, 3.62, 37.97], [4.4, 1.88, 37.23], [1.86, 2.66, 37.02], [0.09, 3.6, 36.21], [3.64, 3.13, 35.66], [1.86, 4.08, 34.89], [0.16, 2.17, 34.68], [3.58, 3.12, 33.9], [1.96, 2.64, 33.33], [0.19, 3.59, 32.57], [2.82, 4.36, 32.38], [1.89, 2.63, 31.54], [0.28, 2.15, 30.97], [3.72, 3.14, 30.38], [1.14, 3.9, 29.96], [0.05, 2.22, 29.21], [3.66, 1.76, 28.88]], "relaxed_positions_A": [[2.84, 6.63, 6.65], [4.97, 14.65, 6.65], [2.11, 3.98, 7.61], [0.49, 12.01, 7.61], [3.41, 5.32, 7.71], [4.4, 13.34, 7.72], [2.98, 1.2, 7.65], [4.83, 9.22, 7.65], [1.3, 15.75, 7.98], [1.3, 7.73, 7.97], [0.02, 5.85, 8.22], [2.58, 13.88, 8.22], [3.27, 11.51, 8.76], [4.55, 3.49, 8.76], [0.09, 13.9, 9.29], [2.51, 5.89, 9.29], [3.54, 1.84, 9.19], [4.27, 9.86, 9.19], [1.62, 12.43, 9.35], [0.98, 4.41, 9.35], [5.12, 0.77, 9.47], [2.69, 8.79, 9.47], [1.93, 2.83, 10.02], [0.68, 10.85, 10.01], [0.11, 8.4, 10.21], [2.49, 0.37, 10.2], [3.86, 14.66, 10.93], [3.95, 6.64, 10.93], [2.1, 13.15, 10.94], [0.51, 5.13, 10.94], [1.59, 9.14, 11.24], [1.02, 1.12, 11.24], [3.27, 10.29, 11.41], [4.53, 2.26, 11.41], [2.12, 7.61, 12.0], [0.49, 15.63, 12.0], [3.11, 4.74, 12.1], [4.7, 12.76, 12.1], [1.96, 2.02, 12.68], [0.65, 10.04, 12.68], [3.64, 3.2, 12.83], [4.16, 11.22, 12.83], [3.09, 15.22, 13.02], [4.72, 7.2, 13.02], [1.3, 13.71, 13.25], [1.3, 5.69, 13.25], [5.15, 3.88, 13.83], [2.66, 11.91, 13.83], [3.25, 9.47, 14.16], [4.56, 1.45, 14.16], [0.06, 11.63, 14.56], [2.54, 3.61, 14.56], [3.64, 15.84, 14.6], [4.16, 7.82, 14.6], [1.56, 10.46, 14.84], [1.04, 2.44, 14.84], [5.15, 14.67, 14.89], [2.66, 6.65, 14.89], [1.96, 0.79, 15.28], [0.65, 8.81, 15.28], [0.06, 6.37, 15.62], [2.54, 14.39, 15.62], [3.9, 12.58, 16.2], [3.9, 4.56, 16.2], [2.11, 11.08, 16.42], [0.49, 3.06, 16.42], [1.56, 7.05, 16.61], [1.04, 15.07, 16.61], [3.25, 8.24, 16.76], [4.56, 0.22, 16.76], [2.11, 5.54, 17.37], [0.49, 13.56, 17.37], [3.09, 2.67, 17.43], [4.72, 10.69, 17.43], [1.96, 16.01, 18.04], [0.65, 7.98, 18.04], [3.64, 1.15, 18.19], [4.16, 9.17, 18.19], [3.09, 13.17, 18.38], [4.72, 5.15, 18.38], [1.3, 11.66, 18.6], [1.3, 3.64, 18.6], [5.15, 1.83, 19.19], [2.66, 9.85, 19.19], [3.25, 7.42, 19.52], [4.56, 15.44, 19.52], [0.06, 9.58, 19.91], [2.54, 1.55, 19.91], [3.64, 13.79, 19.96], [4.16, 5.77, 19.96], [1.56, 8.4, 20.2], [1.04, 0.38, 20.2], [5.15, 12.62, 20.24], [2.66, 4.6, 20.24], [1.96, 14.78, 20.64], [0.65, 6.76, 20.64], [0.06, 4.32, 20.97], [2.54, 12.34, 20.97], [3.9, 10.53, 21.56], [3.9, 2.51, 21.56], [2.11, 9.03, 21.78], [0.49, 1.0, 21.78], [1.56, 5.0, 21.97], [1.04, 13.02, 21.97], [3.25, 6.19, 22.12], [4.56, 14.21, 22.12], [2.1, 3.48, 22.7], [0.53, 11.48, 22.66], [3.07, 0.6, 22.78], [4.71, 8.61, 22.86], [1.92, 13.92, 23.46], [0.67, 5.9, 23.48], [3.61, 15.12, 23.54], [4.14, 7.09, 23.6], [3.21, 11.08, 23.71], [4.7, 3.12, 23.7], [1.41, 9.59, 23.92], [1.24, 1.58, 23.95], [5.05, 15.85, 24.58], [2.68, 7.79, 24.66], [3.2, 5.36, 24.84], [4.6, 13.45, 24.75], [0.04, 7.45, 25.33], [2.39, 15.56, 25.25], [3.92, 11.66, 25.26], [4.05, 3.64, 25.29], [1.51, 6.24, 25.56], [1.01, 14.27, 25.55], [0.36, 10.86, 25.42], [2.6, 2.5, 25.51], [2.18, 12.85, 26.07], [0.55, 4.67, 26.14], [5.19, 2.26, 26.26], [2.95, 10.36, 26.31], [3.86, 8.41, 26.9], [3.91, 0.47, 26.56], [1.95, 6.84, 27.3], [0.12, 14.82, 27.16], [1.35, 3.06, 27.42], [1.48, 11.23, 27.34], [2.98, 4.24, 27.33], [4.95, 12.25, 27.39], [2.61, 1.57, 27.96], [0.62, 9.42, 27.51], [5.08, 5.01, 39.47], [2.76, 5.84, 39.23], [0.88, 6.76, 38.75], [4.52, 6.31, 38.0], [3.54, 4.56, 37.26], [1.01, 5.34, 37.05], [4.44, 6.29, 36.25], [2.79, 5.82, 35.69], [1.01, 6.76, 34.92], [4.51, 4.85, 34.71], [2.73, 5.8, 33.93], [1.1, 5.32, 33.37], [4.53, 6.28, 32.62], [1.95, 7.04, 32.4], [1.05, 5.32, 31.6], [4.64, 4.87, 31.08], [2.84, 5.77, 30.28], [0.26, 6.58, 30.08], [4.53, 4.83, 29.36], [2.95, 4.41, 28.71], [4.21, 7.68, 39.47], [1.89, 8.51, 39.23], [0.01, 9.43, 38.75], [3.66, 8.98, 38.0], [2.68, 7.24, 37.26], [0.14, 8.02, 37.05], [3.58, 8.96, 36.25], [1.92, 8.49, 35.69], [0.14, 9.43, 34.92], [3.64, 7.53, 34.71], [1.86, 8.48, 33.93], [0.22, 8.01, 33.37], [3.63, 8.95, 32.59], [1.05, 9.72, 32.37], [0.15, 7.98, 31.61], [3.73, 7.49, 31.08], [1.95, 8.41, 30.29], [4.54, 9.2, 30.13], [3.63, 7.46, 29.36], [2.08, 6.94, 28.7], [3.35, 10.36, 39.47], [1.02, 11.19, 39.23], [4.35, 12.11, 38.75], [2.79, 11.66, 38.0], [1.81, 9.91, 37.26], [4.48, 10.69, 37.05], [2.71, 11.64, 36.25], [1.05, 11.16, 35.69], [4.48, 12.11, 34.92], [2.78, 10.2, 34.71], [0.99, 11.15, 33.93], [4.55, 10.68, 33.36], [2.75, 11.63, 32.58], [0.2, 12.38, 32.36], [4.44, 10.67, 31.59], [2.8, 10.19, 31.02], [0.99, 11.11, 30.26], [3.61, 11.87, 30.04], [2.66, 10.15, 29.27], [1.08, 9.46, 28.81], [2.48, 13.03, 39.47], [0.16, 13.86, 39.23], [3.48, 14.78, 38.75], [1.92, 14.33, 38.0], [0.94, 12.58, 37.26], [3.61, 13.36, 37.05], [1.84, 14.31, 36.25], [0.19, 13.84, 35.69], [3.61, 14.78, 34.92], [1.91, 12.87, 34.71], [0.12, 13.82, 33.93], [3.69, 13.35, 33.35], [1.91, 14.3, 32.57], [4.55, 15.06, 32.37], [3.61, 13.33, 31.56], [1.98, 12.86, 30.98], [0.23, 13.81, 30.26], [2.89, 14.6, 30.03], [1.82, 12.78, 29.21], [0.06, 12.56, 28.7], [1.61, 15.71, 39.47], [4.49, 0.49, 39.23], [2.62, 1.41, 38.75], [1.05, 0.96, 38.0], [0.07, 15.26, 37.26], [2.74, 16.04, 37.05], [0.97, 0.94, 36.25], [4.52, 0.47, 35.69], [2.74, 1.41, 34.92], [1.04, 15.55, 34.71], [4.46, 0.46, 33.93], [2.84, 16.02, 33.35], [1.05, 0.94, 32.59], [3.7, 1.7, 32.37], [2.78, 16.02, 31.56], [1.15, 15.55, 31.06], [4.58, 0.38, 30.16], [1.99, 1.22, 30.01], [1.1, 15.51, 29.37], [4.95, 14.86, 28.55], [0.74, 2.34, 39.47], [3.63, 3.17, 39.23], [1.75, 4.09, 38.75], [0.18, 3.64, 38.0], [4.41, 1.89, 37.26], [1.88, 2.67, 37.05], [0.1, 3.62, 36.25], [3.66, 3.14, 35.69], [1.87, 4.09, 34.92], [0.17, 2.18, 34.71], [3.59, 3.13, 33.93], [1.97, 2.65, 33.35], [0.19, 3.59, 32.58], [2.83, 4.37, 32.41], [1.89, 2.65, 31.56], [0.29, 2.17, 30.97], [3.73, 3.16, 30.37], [1.14, 3.92, 29.97], [0.07, 2.23, 29.21], [3.65, 1.79, 28.88]], "largest_force_eV_per_A": 0.069}, "notes_on_the_results": {"warnings": ["CaNb₂O₆'s bare levels, and so the dipole, are those of its partly filled plane, and may be far from a real surface's. So may the line-up, where the crystals hardly bond."]}, "run_times": ["structure search with the learned potential PET-MAD and D3 (264 atoms): 1,094 s on 16 vCPUs (AMD EPYC).", "r²SCAN+rVV10 potentials and edges of a bulk crystal in our DFT code (36 atoms): 12 s on 16 vCPUs (AMD EPYC).", "HSE06 band edges of a bulk crystal in our DFT code (36 atoms): 21 s on 60 vCPUs (AMD EPYC).", "r²SCAN+rVV10 relaxation of a slab in our DFT code, 7 runs (120 to 264 atoms): 110 to 1,388 s each on 16 vCPUs (AMD EPYC, Intel Xeon).", "r²SCAN+rVV10 single point of a slab in our DFT code, 7 runs (120 to 264 atoms): 84 to 881 s each on 16 vCPUs (AMD EPYC, Intel Xeon)."]}